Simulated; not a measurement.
{"material": "Fd-3m C(111) on Pnma SrCaSn(001)", "family": "junctions of semiconductors and insulators", "design": {"substrate": "SrCaSn", "film": "C", "fit": 1}, "method": "One abrupt interface between two stoichiometric slabs in vacuum, at 0 K, with the film strained to the substrate. Indices are on the axes of each space group's standard setting. Each crystal was relaxed beforehand in r²SCAN+rVV10 in VASP. The learned potential PET-MAD ranked its faces and endings, and with D3 chose the arrangement, and but for magnetic metals and some other magnets set the film's thinning and inner displacements and each slab's far face, which DFT holds as they are. r²SCAN+rVV10 in our DFT code (PAW, 480 eV, dipole correction) relaxed up to 6 Å on each side of the interface, and the same atoms of each slab alone, for up to three pairs of endings. The values are those of the pair with the highest work of separation less the cost of its two cuts, which is the potential's less what the bare slabs gain in DFT. A bare slab of diamond, Si, Ge or SiC is then run again, as a single point, from parallel spins on its atoms that lack a fourth neighbour. If that lowers it by over 0.02 J/m², the joined cell is run from the same start. A cell that spin lowers by over 0.005 J/m², and leaves with a force of over 0.3 eV/Å, is relaxed again with it, and each cell's lowest state counts. That is done for the first pair of endings, and for any other that trails it by less than the first's bare slabs gain plus 0.15 J/m², and their ranking then counts each joined cell's gain too. Band edges are those of the unstrained bulk crystals in HSE06, plus any spin–orbit shift, lined up by the atoms' potentials in each slab's middle, and followed to the interface along any field there. The spin–orbit shifts of SrCaSn are from r²SCAN in VASP.", "check_against_measurements": {"summary": "The valence offsets were compared with published measurements on 103 pairs, whatever face was measured, and the conduction offsets on 40, many of them derived from measured gaps. They were 0.91 and 0.93 eV off (root mean square). Half of the valence offsets were within 0.38 eV, but 19 missed by over 1 eV, and the worst by 3.9 eV. Sorted afterwards, those with a face that is said to be made neutral by a partly filled plane, or with a warning of a field, did no better than predicting no change, and those with a gap of over 6 eV were about 1.2 eV off. The work and the dipole are unchecked. About a fifth of the library was added after this comparison: most of its magnets, ordered alloys and semimetals, every crystal of over 24 atoms, and those with Pr, Nd or a noble gas.", "properties": {"valence offset": {"bar": "missed, with a mean error in a change of 0.92 eV, against a bar of 0.35 and 1.76 for predicting no change", "least_change_taken_as_resolved": "0.95 eV"}, "conduction offset": {"bar": "missed, with a mean error in a change of 0.70 eV, against a bar of 0.35 and 1.42 for predicting no change", "least_change_taken_as_resolved": "0.95 eV"}}}, "known_limit": "Our DFT code often warns that a k-mesh, which is shifted off Γ, lacks the crystal's symmetry. For 107 bulk crystals with that warning, the HSE06 gaps were within 0.1 eV of VASP's. Its effect on the slabs is untested.", "warnings": ["Nothing tests how far the two crystals would react in time, or whether this interface could be grown. Other faces, endings or oxygen contents can give very different values."], "caution": "Some of these results are doubtful; see the notes after them.", "substrate": {"formula": "SrCaSn", "space_group": "Pnma", "lattice_lengths_A": [8.417, 5.141, 9.607], "face": "(001)", "cells_in_the_ending": 1, "outer_planes_before_relaxing": "Sr, Sn at 0.7 Å, Ca at 1.1 Å, Ca at 2.4 Å", "on_the_relaxed_bare_face": "each element's outermost atom lies at a depth of 0.0 Å for Sr, 0.7 Å for Sn and 0.9 Å for Ca", "hse06_gap_eV": 0.62, "r2scan_rvv10_gap_without_spin_orbit_coupling_eV": 0.57, "spin_orbit_coupling_included": true, "bare_ionisation_energy_eV": 2.74, "bare_electron_affinity_eV": 2.13}, "film": {"formula": "C", "space_group": "Fd-3m", "lattice_lengths_A": [3.559, 3.559, 3.559], "face": "(111)", "cells_in_the_ending": 1, "outer_planes_before_relaxing": "C, C at 0.5 Å, C at 2.1 Å, C at 2.6 Å", "note": "The lattice lengths are the unstrained crystal's, and the bare levels the strained film's.", "hse06_gap_eV": 5.3, "r2scan_rvv10_gap_without_spin_orbit_coupling_eV": 4.34, "spin_orbit_coupling_included": false, "bare_ionisation_energy_eV": null, "bare_electron_affinity_eV": null}, "fit": "8 cells of C(111) on 1 of SrCaSn(001), with [10-1] along [010], in 43.3 Å² and 150 atoms; the film is strained by +2.1% and −3.4% in the plane and +0.2% along its normal", "values": {"valence_offset_eV": null, "conduction_offset_eV": null, "work_of_separation_J_per_m2": null, "shortest_distance_across_A": 2.25, "interface_dipole_eV": null, "alignment": null}, "standard_errors": {}, "definitions": {"valence_offset_eV": "The film's valence edge less the substrate's.", "conduction_offset_eV": "The film's conduction edge less the substrate's.", "work_of_separation_J_per_m2": "The energy to part the interface into two relaxed slabs, with the film still strained.", "shortest_distance_across_A": "The shortest distance between an atom of the substrate and one of the film.", "interface_dipole_eV": "How far joining raises the film's levels against the substrate's, from where a common vacuum level puts them."}, "search": ["SrCaSn ends, before relaxing and in one cell of its face, in Sr, Sn at 0.7 Å, Ca at 1.1 Å, Ca at 2.4 Å", "C ends, before relaxing and in one cell of its face, in C, C at 0.5 Å, C at 2.1 Å, C at 2.6 Å", "the far face of C, away from the interface, is capped with hydrogen, which the count of atoms includes"], "other_endings": [], "bonding": "shortest distance across 2.25 Å (C–Sn, the film's atom first); contacts within 1.17 times their covalent radii and 0.7 Å of both atoms' shortest: C–Sn 6.9 per nm² at 2.25–2.47 Å, C–Ca 23.1 per nm² at 2.41–2.92 Å, C–Sr 9.2 per nm² at 2.60–2.77 Å", "structure": {"cell_A": [[5.141, 0.0, 0.0], [0.0, 8.417, 0.0], [0.0, 0.0, 51.2]], "symbols": "Sr Sn Ca Ca Sn Sr Sr Sn Ca Ca Sn Sr Sr Sn Ca Ca Sn Sr Sr Sn Ca Ca Sn Sr Sr Sn Ca Ca Sn Sr C C C C C C C C C C C C C C H C C C C C C C C C C C C C C H C C C C C C C C C C C C C C H C C C C C C C C C C C C C C H C C C C C C C C C C C C C C H C C C C C C C C C C C C C C H C C C C C C C C C C C C C C H C C C C C C C C C C C C C C H", "substrate_atoms": 30, "positions_from_the_learned_potential_A": [[3.86, 3.98, 6.58], [1.29, 2.07, 7.31], [1.28, 7.35, 7.41], [3.86, 1.18, 8.88], [3.85, 6.39, 9.15], [1.29, 4.06, 9.97], [1.29, 8.27, 11.22], [3.86, 2.22, 11.95], [3.86, 5.46, 12.32], [1.29, 2.95, 13.68], [1.29, 6.2, 14.05], [3.86, 0.18, 14.75], [3.86, 4.39, 16.05], [1.29, 1.99, 16.75], [1.29, 7.16, 17.12], [3.86, 1.25, 18.48], [3.86, 6.43, 18.86], [1.29, 4.03, 19.55], [1.29, 8.24, 20.85], [3.86, 2.22, 21.55], [3.86, 5.46, 21.93], [1.29, 2.95, 23.29], [1.29, 6.2, 23.66], [3.86, 0.12, 24.68], [3.87, 4.51, 25.53], [1.29, 1.91, 26.22], [1.32, 8.22, 28.62], [3.89, 1.71, 28.67], [3.88, 6.06, 28.76], [1.31, 4.24, 28.47], [0.05, 2.33, 43.52], [3.91, 3.02, 43.03], [3.91, 3.02, 41.49], [3.91, 1.61, 40.98], [3.91, 1.6, 39.44], [0.05, 2.29, 38.92], [0.05, 2.3, 37.38], [3.91, 3.0, 36.87], [3.91, 3.0, 35.32], [3.91, 1.59, 34.81], [3.91, 1.58, 33.25], [0.05, 2.27, 32.75], [0.05, 2.26, 31.11], [3.9, 2.97, 30.69], [0.05, 2.34, 44.62], [3.91, 4.44, 43.52], [2.62, 5.13, 43.03], [2.62, 5.12, 41.49], [2.62, 3.71, 40.98], [2.62, 3.7, 39.44], [3.91, 4.4, 38.92], [3.91, 4.4, 37.38], [2.62, 5.1, 36.87], [2.62, 5.1, 35.32], [2.62, 3.7, 34.81], [2.62, 3.68, 33.25], [3.91, 4.38, 32.77], [3.9, 4.36, 31.19], [2.63, 5.08, 30.73], [3.91, 4.44, 44.62], [2.62, 2.33, 43.52], [1.34, 3.02, 43.03], [1.34, 3.02, 41.49], [1.34, 1.61, 40.98], [1.34, 1.6, 39.44], [2.62, 2.29, 38.92], [2.62, 2.3, 37.38], [1.34, 3.0, 36.87], [1.34, 3.0, 35.32], [1.34, 1.59, 34.81], [1.34, 1.58, 33.25], [2.63, 2.27, 32.75], [2.61, 2.26, 31.11], [1.33, 2.94, 30.7], [2.62, 2.34, 44.62], [1.34, 4.44, 43.52], [0.05, 5.13, 43.03], [0.05, 5.12, 41.49], [0.05, 3.71, 40.98], [0.05, 3.7, 39.44], [1.34, 4.4, 38.92], [1.34, 4.4, 37.38], [0.05, 5.1, 36.87], [0.05, 5.1, 35.32], [0.05, 3.7, 34.81], [0.05, 3.68, 33.26], [1.34, 4.38, 32.75], [1.33, 4.36, 31.12], [0.02, 5.08, 30.72], [1.34, 4.44, 44.62], [0.05, 6.54, 43.52], [3.91, 7.23, 43.03], [3.91, 7.22, 41.49], [3.91, 5.81, 40.98], [3.91, 5.81, 39.44], [0.05, 6.5, 38.92], [0.05, 6.51, 37.38], [3.91, 7.2, 36.87], [3.91, 7.21, 35.32], [3.91, 5.8, 34.81], [3.91, 5.79, 33.28], [0.05, 6.48, 32.78], [0.06, 6.47, 31.22], [3.91, 7.15, 30.75], [0.05, 6.55, 44.62], [3.91, 0.23, 43.52], [2.62, 0.92, 43.03], [2.62, 0.91, 41.49], [2.62, 7.92, 40.98], [2.62, 7.91, 39.44], [3.91, 0.19, 38.92], [3.91, 0.19, 37.38], [2.62, 0.89, 36.87], [2.62, 0.9, 35.32], [2.62, 7.91, 34.81], [2.62, 7.9, 33.26], [3.9, 0.16, 32.75], [3.9, 0.16, 31.13], [2.61, 0.83, 30.66], [3.91, 0.23, 44.62], [2.62, 6.54, 43.52], [1.34, 7.23, 43.03], [1.34, 7.22, 41.49], [1.34, 5.81, 40.98], [1.34, 5.81, 39.44], [2.62, 6.5, 38.92], [2.62, 6.51, 37.38], [1.34, 7.2, 36.87], [1.34, 7.21, 35.32], [1.34, 5.8, 34.81], [1.34, 5.79, 33.28], [2.63, 6.49, 32.79], [2.61, 6.47, 31.23], [1.33, 7.15, 30.74], [2.62, 6.55, 44.62], [1.34, 0.23, 43.52], [0.05, 0.92, 43.03], [0.05, 0.91, 41.49], [0.05, 7.92, 40.98], [0.05, 7.91, 39.44], [1.34, 0.19, 38.92], [1.34, 0.19, 37.38], [0.05, 0.89, 36.87], [0.05, 0.9, 35.32], [0.05, 7.91, 34.81], [0.06, 7.9, 33.26], [1.34, 0.18, 32.76], [1.34, 0.16, 31.16], [0.05, 0.84, 30.65], [1.34, 0.23, 44.62]], "relaxed_positions_A": [[3.86, 3.98, 6.58], [1.29, 2.07, 7.31], [1.28, 7.35, 7.41], [3.86, 1.18, 8.88], [3.85, 6.39, 9.15], [1.29, 4.06, 9.97], [1.29, 8.27, 11.22], [3.86, 2.22, 11.95], [3.86, 5.46, 12.32], [1.29, 2.95, 13.68], [1.29, 6.2, 14.05], [3.86, 0.18, 14.75], [3.86, 4.39, 16.05], [1.29, 1.99, 16.75], [1.29, 7.16, 17.12], [3.86, 1.25, 18.48], [3.86, 6.43, 18.86], [1.29, 4.03, 19.55], [1.29, 8.24, 20.85], [3.86, 2.22, 21.55], [3.86, 5.46, 21.93], [1.29, 2.95, 23.29], [1.29, 6.2, 23.66], [3.86, 0.12, 24.59], [3.86, 4.44, 25.47], [1.29, 1.94, 26.23], [1.29, 8.29, 28.58], [3.87, 1.77, 28.58], [3.84, 6.08, 28.8], [1.28, 4.26, 28.46], [0.04, 2.42, 43.47], [3.9, 3.11, 42.99], [3.9, 3.1, 41.44], [3.9, 1.69, 40.93], [3.9, 1.69, 39.39], [0.05, 2.38, 38.88], [0.05, 2.39, 37.34], [3.9, 3.08, 36.82], [3.9, 3.09, 35.28], [3.9, 1.68, 34.76], [3.9, 1.67, 33.2], [0.04, 2.37, 32.7], [0.04, 2.35, 31.08], [3.9, 3.08, 30.63], [0.05, 2.42, 44.57], [3.9, 4.52, 43.47], [2.62, 5.22, 42.99], [2.62, 5.21, 41.44], [2.62, 3.8, 40.93], [2.62, 3.79, 39.39], [3.9, 4.49, 38.88], [3.9, 4.49, 37.34], [2.62, 5.19, 36.82], [2.62, 5.19, 35.28], [2.62, 3.79, 34.76], [2.62, 3.77, 33.21], [3.9, 4.47, 32.72], [3.9, 4.46, 31.15], [2.65, 5.18, 30.68], [3.9, 4.53, 44.57], [2.62, 2.42, 43.47], [1.33, 3.11, 42.99], [1.33, 3.1, 41.44], [1.33, 1.69, 40.93], [1.33, 1.69, 39.39], [2.62, 2.38, 38.88], [2.62, 2.39, 37.34], [1.33, 3.08, 36.82], [1.33, 3.09, 35.28], [1.33, 1.68, 34.76], [1.33, 1.68, 33.2], [2.62, 2.36, 32.7], [2.62, 2.35, 31.08], [1.33, 3.04, 30.76], [2.62, 2.42, 44.57], [1.33, 4.52, 43.47], [0.04, 5.22, 42.99], [0.04, 5.21, 41.44], [0.04, 3.8, 40.93], [0.05, 3.79, 39.39], [1.33, 4.49, 38.88], [1.33, 4.49, 37.34], [0.05, 5.19, 36.82], [0.05, 5.19, 35.28], [0.05, 3.79, 34.76], [0.05, 3.78, 33.21], [1.33, 4.48, 32.72], [1.33, 4.47, 31.08], [0.01, 5.18, 30.68], [1.33, 4.53, 44.57], [0.04, 6.63, 43.47], [3.9, 7.32, 42.99], [3.9, 7.31, 41.44], [3.9, 5.9, 40.93], [3.9, 5.89, 39.39], [0.05, 6.59, 38.88], [0.05, 6.6, 37.34], [3.9, 7.29, 36.82], [3.9, 7.3, 35.28], [3.9, 5.89, 34.76], [3.9, 5.88, 33.24], [0.04, 6.57, 32.74], [0.06, 6.57, 31.19], [3.9, 7.25, 30.72], [0.05, 6.63, 44.57], [3.9, 0.32, 43.47], [2.62, 1.01, 42.99], [2.62, 1.0, 41.44], [2.62, 8.01, 40.93], [2.62, 8.0, 39.39], [3.9, 0.28, 38.88], [3.9, 0.28, 37.34], [2.62, 0.98, 36.82], [2.62, 0.98, 35.28], [2.62, 7.99, 34.76], [2.61, 7.99, 33.21], [3.89, 0.26, 32.7], [3.9, 0.26, 31.08], [2.61, 0.93, 30.6], [3.9, 0.32, 44.57], [2.62, 6.63, 43.47], [1.33, 7.32, 42.99], [1.33, 7.31, 41.44], [1.33, 5.9, 40.93], [1.33, 5.89, 39.39], [2.62, 6.59, 38.88], [2.62, 6.6, 37.34], [1.33, 7.29, 36.82], [1.33, 7.3, 35.28], [1.33, 5.89, 34.76], [1.33, 5.88, 33.23], [2.61, 6.57, 32.74], [2.61, 6.57, 31.2], [1.34, 7.23, 30.74], [2.62, 6.63, 44.57], [1.33, 0.32, 43.47], [0.04, 1.01, 42.99], [0.04, 1.0, 41.44], [0.04, 8.01, 40.93], [0.05, 8.0, 39.39], [1.33, 0.28, 38.88], [1.33, 0.28, 37.34], [0.05, 0.98, 36.82], [0.05, 0.98, 35.28], [0.05, 7.99, 34.76], [0.04, 7.99, 33.21], [1.32, 0.27, 32.71], [1.33, 0.25, 31.08], [0.05, 0.93, 30.6], [1.33, 0.32, 44.57]], "largest_force_eV_per_A": 0.203}, "spins_of_the_dangling_bonds": ["from a start with parallel spins, and in our DFT code's spheres, the 8 atoms with dangling bonds on C's joining face keep 0.35 µB when it's bare, and 0.00 to 0.21 µB in the joined cell", "spin on the dangling bonds of its joining face lowers C's bare slab by 1.26 J/m², once it's relaxed again", "starting the dangling bonds with spin lowers the joined cell by 0.02 J/m², once it's relaxed again"], "notes_on_the_results": {"warnings": ["Alone, the slab of C has states deep in its gap, as a face that isn't fully reconstructed does. Its bare levels, the dipole and the work may therefore be far from a real surface's, and so may the line-up where the crystals hardly bond.", "The joined cell has next to no gap in r²SCAN, so the offsets depend on how the states there are filled.", "The joined cell has rearranged, moving an atom of Ca in SrCaSn by 2.2 Å, and another search could end elsewhere.", "The dangling bonds' spins were started only in the collinear ways that the method names, on structures that were found without them. r²SCAN often favours magnetism too much, and the real face may have none."], "why_null": "Values of bare_ionisation_energy_eV, bare_electron_affinity_eV, valence_offset_eV, conduction_offset_eV, work_of_separation_J_per_m2, interface_dipole_eV and alignment that aren't known to be sound are left out."}, "run_times": ["structure search with the learned potential PET-MAD and D3 (150 atoms): 460 s on 16 vCPUs (Intel Xeon).", "r²SCAN+rVV10 potentials and edges of a bulk crystal in our DFT code, 2 runs (2 to 12 atoms): 7 to 11 s each on 16 vCPUs (AMD EPYC).", "HSE06 band edges of a bulk crystal in our DFT code, 2 runs (2 to 12 atoms): 4 to 14 s each on 16 vCPUs (AMD EPYC).", "r²SCAN+rVV10 relaxation of a slab in our DFT code, 4 runs (30 to 150 atoms): 38 to 660 s each on 16 vCPUs (AMD EPYC).", "r²SCAN+rVV10 single point of a slab in our DFT code, 3 runs (30 to 150 atoms): 38 to 141 s each on 16 vCPUs (AMD EPYC, Intel Xeon).", "r²SCAN+rVV10 single point of a slab, from further starts of its spins, in our DFT code, 4 runs (120 to 150 atoms): 57 to 723 s each on 16 vCPUs (AMD EPYC, Intel Xeon).", "r²SCAN+rVV10 relaxation of a slab, from further starts of its spins, in our DFT code, 2 runs (120 to 150 atoms): 479 to 1,879 s each on 16 vCPUs (Intel Xeon).", "HSE06 band edges of SrCaSn, at listed points and over the zone, in our DFT code (12 atoms): 16 s on 16 vCPUs (AMD EPYC).", "HSE06 band edges of C, at listed points and over the zone, in our DFT code (2 atoms): 6 s on 16 vCPUs (AMD EPYC)."]}